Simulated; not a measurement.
{"property": "the segregation of a surface solute to a step, and its effect on the step's energy", "crystal": "fcc Cu", "terrace": "(100)", "step": "the step along [011]", "guest": "Zn", "series": ["Solutes at the step along [011] on Cu(100), by the guest", "Zn as a solute at steps, by the surface and its step"], "method": "Plane-wave PAW DFT in VASP 6.6.1, in r²SCAN+rVV10, PBEsol and RPBE, with the datasets Cu and Zn (made for PBE), a cutoff of 400 eV and 0.3 eV of first-order Methfessel–Paxton smearing, from which the energies are extrapolated to none. In rVV10, b is 11.95. PBEsol relaxed the atoms, keeping their symmetry, until no force passed 0.019 eV/Å, with rough real-space projectors and 12 k-points in the whole zone. Each method's energy is a single point on that structure, stretched to the method's own bulk lattice, on 39 k-points in PBEsol and as dense a mesh in the others. The runs have no spin. There is no spin–orbit, zero-point or thermal term. No reconstruction was tried, though some real faces and edges have one. The slab is a (9 -1 1) vicinal face of 81 atoms, about 6 layers thick with its lowest 39 atoms held, whose terraces are 11.4 Å wide. It has one guest in each 7.6 Å along the steps. The k-mesh is about 1.4 times as dense each way as our usual one. All sites share that cell and k-mesh, and the single points have a dipole correction.", "definitions": "The guest took the place of one Cu atom in the top layer: in the terrace's middle, in the step's edge, or in its foot, which is the lower terrace's first bare row. It was also added against the step, where the next row would begin, and in each sort of hollow in the terrace's middle. Those slabs have one more Cu atom, which is counted at the bulk metal's energy, as if it came from a kink. Deeper sites, kinks and pairs of guests weren't tried, and any of them may lie lower. The binding is the lowest energy in the terrace's middle less the lowest at the step, so a positive one means that the guest gathers at steps. The ratio of occupancies is the Boltzmann factor of that alone, for dilute guests in equilibrium. The change in the step's energy is for moving one guest from the terraces to each 7.6 Å of step. Distances are PBEsol's, with the edge and the terrace's plane taken at the unrelaxed sites, and neighbours' coordinates are along the step, across it towards the lower terrace, and up from the terrace. A change in the work function is from the clean slab's, is converged only to about 0.04 eV, and is left out where a run's density hadn't settled enough for that.", "known_errors": "This method missed our check against 30 observations of whether a guest gathers at steps, which asked it to beat always guessing steps. The sign of r²SCAN+rVV10's binding was right in 27 of the 29 that it was run on, and PBEsol's and RPBE's in 28 of 30, exactly as many as by that guess. Every wrong sign was that of a binding within about 0.06 eV of zero, and r²SCAN+rVV10's for Fe in Pt compared unlike magnetic states. The test is weak: only two of the observed guests stay on terraces, several were seen as rows and not as single atoms, and it doesn't test the binding's size. Those counts are for our usual k-mesh. On a denser one, r²SCAN+rVV10's binding of S on Cu(100) goes from just under zero to 0.02 eV, which makes that sign wrong too. The cell's size is the largest numerical error that we found. In PBEsol tests of guests on Cu, Mo and Ru, terraces about 1.5 times as wide moved the binding by 0.01 to 0.12 eV, which is 5 to 40% of those over 0.1 eV. From five to seven layers, that of Cu in Mo ranged from 0.30 to 0.35 eV. From five to eight, that of In in Cu fell from 0.13 to 0.09 eV, though on a denser k-mesh only from 0.11 to 0.10. Denser meshes moved four guests' bindings by at most 0.02 eV (17%), but that of S on a thinner slab of Cu(100) from 0.03 to 0.06 eV. For 40 guests on Cu and Ag that we chose for their sensitivity to the mesh, one 1.4 times as dense each way as our usual one moved the bindings by a median of 0.03 eV and by at most 0.05 eV, and those over 0.1 eV by 4 to 30%. On Al, a mesh 1.7 times as dense each way as our usual one moved them by up to 0.05 eV, which took that of Ag from 0.25 to 0.20 eV (20%). Relaxing in each method moved those of In and O on Cu, which have no spin, by under 0.01 eV (5%). In r²SCAN+rVV10 it lowered that of Mo in Cu, whose moment differs between methods, by 0.03 eV (19%). Randomly moved starts found no lower site in four cases.", "binding_to_the_step_eV": {"r²SCAN+rVV10": 0.04, "PBEsol": 0.04, "RPBE": 0.03}, "agreement": "Its sign is too close to tell in at least one method, which is within 0.05 eV of zero.", "energies_relative_to_that_in_the_terrace_eV": {"in the edge": {"r²SCAN+rVV10": -0.04, "PBEsol": -0.04, "RPBE": -0.03}, "in the foot": {"r²SCAN+rVV10": 0.1, "PBEsol": 0.1, "RPBE": 0.08}, "added against the step": {"r²SCAN+rVV10": 0.13, "PBEsol": 0.13, "RPBE": 0.08}, "added on the terrace": {"r²SCAN+rVV10": 0.59, "PBEsol": 0.57, "RPBE": 0.42}}, "lowest_at_the_step": {"r²SCAN+rVV10": "in the edge", "PBEsol": "in the edge", "RPBE": "in the edge"}, "check_of_the_k_mesh": "On the relaxations' mesh, which is about 2.1 times as coarse each way, PBEsol's binding changes by +26 meV (63%), and its energies relative to the terrace by up to 26 meV.", "log10_of_the_ratio_of_the_best_step_site's_occupancy_to_the_best_terrace_site's": {"25 °C": {"r²SCAN+rVV10": 0.7, "PBEsol": 0.7, "RPBE": 0.6}, "200 °C": {"r²SCAN+rVV10": 0.4, "PBEsol": 0.4, "RPBE": 0.4}, "400 °C": {"r²SCAN+rVV10": 0.3, "PBEsol": 0.3, "RPBE": 0.3}}, "change_in_the_step's_energy_at_this_coverage_meV_per_ang": {"r²SCAN+rVV10": -5, "PBEsol": -5, "RPBE": -4}, "clean_step_energy_from_thicker_slabs_meV_per_ang": {"r²SCAN+rVV10": 71, "PBEsol": 65, "RPBE": 46}, "sites": [{"site": 1, "place": "in the terrace", "nearest_atoms": "4 Cu of the terrace at 2.52 to 2.53 Å and 4 Cu beneath the surface at 2.56 to 2.57 Å", "above_the_terrace's_plane_ang": 0.06, "energy_relative_to_that_in_the_terrace_eV": {"r²SCAN+rVV10": 0.0, "PBEsol": 0.0, "RPBE": 0.0}, "change_in_the_work_function_eV": {"PBEsol": -0.03}, "neighbours_from_the_guest_ang": ["Cu 0.00 -2.52 -0.07", "Cu 0.00 2.52 -0.11", "Cu 2.53 0.00 -0.09", "Cu -2.53 0.00 -0.09", "Cu -1.27 -1.27 -1.83", "Cu 1.27 -1.27 -1.83", "Cu -1.27 1.26 -1.85", "Cu 1.27 1.26 -1.85"]}, {"site": 2, "place": "in the edge", "nearest_atoms": "2 Cu of the foot at 2.51 Å, 2 Cu beneath the surface at 2.52 Å, 2 Cu of the edge at 2.53 Å and 1 Cu of the terrace at 2.54 Å", "beyond_the_edge_ang": -0.02, "above_the_edge_ang": -0.01, "energy_relative_to_that_in_the_terrace_eV": {"r²SCAN+rVV10": -0.04, "PBEsol": -0.04, "RPBE": -0.03}, "neighbours_from_the_guest_ang": ["Cu -1.27 1.33 -1.71", "Cu 1.27 1.33 -1.71", "Cu -1.26 -1.25 -1.79", "Cu 1.26 -1.25 -1.79", "Cu 2.53 -0.05 -0.08", "Cu -2.53 -0.05 -0.08", "Cu 0.00 -2.54 -0.05"]}, {"site": 3, "place": "in the foot", "nearest_atoms": "2 Cu of the edge at 2.48 Å, 1 Cu of the terrace at 2.48 Å, 2 Cu of the foot at 2.54 Å and 5 Cu beneath the surface at 2.56 to 2.69 Å", "beyond_the_edge_ang": 1.38, "above_the_edge_ang": -1.61, "energy_relative_to_that_in_the_terrace_eV": {"r²SCAN+rVV10": 0.1, "PBEsol": 0.1, "RPBE": 0.08}, "change_in_the_work_function_eV": {"PBEsol": -0.02}, "neighbours_from_the_guest_ang": ["Cu 0.00 2.47 -0.20", "Cu 1.27 -1.48 1.54", "Cu -1.27 -1.48 1.54", "Cu 2.53 -0.08 -0.10", "Cu -2.53 -0.08 -0.10", "Cu -1.26 1.13 -1.92", "Cu 1.26 1.13 -1.92", "Cu 0.00 -2.66 -0.18", "Cu 1.26 -1.37 -1.95", "Cu -1.26 -1.37 -1.95"]}, {"site": 4, "place": "added against the step", "nearest_atoms": "2 Cu of the foot at 2.44 Å, 1 Cu of the edge at 2.49 Å and 2 Cu of the terrace at 2.50 Å", "beyond_the_edge_ang": 2.46, "above_the_edge_ang": -0.07, "energy_relative_to_that_in_the_terrace_eV": {"r²SCAN+rVV10": 0.13, "PBEsol": 0.13, "RPBE": 0.08}, "neighbours_from_the_guest_ang": ["Cu -1.31 -1.19 -1.68", "Cu 1.31 -1.19 -1.68", "Cu 0.00 -2.49 0.00", "Cu -1.27 1.35 -1.69", "Cu 1.27 1.35 -1.69"]}, {"site": 5, "place": "added on the terrace", "nearest_atoms": "4 Cu of the terrace at 2.45 Å", "above_the_terrace's_plane_ang": 1.65, "energy_relative_to_that_in_the_terrace_eV": {"r²SCAN+rVV10": 0.59, "PBEsol": 0.57, "RPBE": 0.42}, "change_in_the_work_function_eV": {"PBEsol": -0.19}, "neighbours_from_the_guest_ang": ["Cu 1.29 -1.28 -1.64", "Cu 1.29 1.27 -1.65", "Cu -1.29 -1.28 -1.64", "Cu -1.29 1.27 -1.65"]}], "clean_slab_in_PBEsol": {"work_function_eV": 4.59, "atom_of_the_terrace": {"neighbours_within_3.0_ang": 8, "filled_d_states'_centre_relative_to_the_Fermi_level_eV": -2.44}, "atom_of_the_foot": {"neighbours_within_3.0_ang": 10, "filled_d_states'_centre_relative_to_the_Fermi_level_eV": -2.66}, "atom_of_the_edge": {"neighbours_within_3.0_ang": 7, "filled_d_states'_centre_relative_to_the_Fermi_level_eV": -2.41}}, "bulk_lattices_ang": {"r²SCAN+rVV10": {"a": 3.571}, "PBEsol": {"a": 3.57}, "RPBE": {"a": 3.677}}, "run_times": ["r²SCAN+rVV10 fit of a bulk lattice, in VASP (1 atoms): 269 s on 16 vCPUs (AMD EPYC).", "PBEsol fit of a bulk lattice, in VASP (1 atoms): 50 s on 16 vCPUs (AMD EPYC).", "RPBE fit of a bulk lattice, in VASP (1 atoms): 55 s on 16 vCPUs (AMD EPYC).", "PBEsol relaxation of a slab, in VASP (27 atoms): 529 s on 16 vCPUs (AMD EPYC).", "PBEsol relaxation of a slab, in VASP, 5 runs (81 to 82 atoms): 868 to 1,540 s each on 32 vCPUs (AMD EPYC, Intel Xeon).", "PBEsol single point of a slab, in VASP, 7 runs (81 to 82 atoms): 760 to 2,085 s each on 32 vCPUs (AMD EPYC, Intel Xeon).", "r²SCAN+rVV10 single point of a slab, in VASP, 5 runs (81 to 82 atoms): 1,856 to 3,630 s each on 32 vCPUs (AMD EPYC, Intel Xeon).", "RPBE single point of a slab, in VASP, 5 runs (81 to 82 atoms): 1,055 to 2,659 s each on 32 vCPUs (AMD EPYC, Intel Xeon)."]}